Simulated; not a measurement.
{"series": "Ideal strengths of AlB2-type ZrB2", "what_changes": "the load", "about": "These values are gathered from the members' own records, and the series may have further members that aren't given here. A pair of members is compared in the methods that have both. The methods disagree on it if two put it in opposite orders, each by more than any stated margin, and it's otherwise too close to tell if one is within that margin. Signs are counted likewise. A percentage is null where the mean size is within the margin. Agreement between methods doesn't show that they're right.", "quantities": [{"quantity": "the peak stress, in GPa", "methods_and_checks": [{"for": ["tension along [0 0 0 1]", "tension along [1 0 -1 0]", "tension along [2 -1 -1 0]"], "about": "The ideal strength is the first peak of the true stress against the engineering strain, along a path that keeps the cell's periodicity and the symmetry that the load leaves. It is an upper bound for a crystal with no defects, and real ones usually fail far below it. Each functional followed its own path in VASP 6.6.1 (a patched build). On the cases calculated so far, the main method missed its check against published measurements, most of them taken from abstracts or at second hand: the limit in tension should be at least the strength of the best whiskers, nanowires and sheets, and was 2.4 times that at the median of 31 axes. But it was over 10% below in 5, mostly fcc metals along [1 1 0], whose measurements are themselves doubtful. Over all, the order was right in 84% of the pairs whose measurements differ by over 30%."}, {"for": ["shear on (0 0 0 1) along [1 -1 0 0]", "shear on (0 0 0 1) along [2 -1 -1 0]", "shear on (1 0 -1 0) along [-1 2 -1 0]", "shear on (1 0 -1 0) along [0 0 0 1]", "shear on (1 0 -1 1) along [-1 2 -1 0]", "shear on (1 1 -2 0) along [0 0 0 1]", "shear on (1 1 -2 2) along [-1 -1 2 3]", "shear on (1 1 -2 2) along [1 1 -2 -3]"], "about": "The ideal strength is the first peak of the true stress against the engineering strain, along a path that keeps the cell's periodicity and the symmetry that the load leaves. It is an upper bound for a crystal with no defects, and real ones usually fail far below it. Each functional followed its own path in VASP 6.6.1 (a patched build). On the cases calculated so far, the main method missed its check against published measurements, most of them taken from abstracts or at second hand: a crystal's lowest limit in shear differed from the stress at an indenter's first pop-in by 38% (1.9 GPa) at the median of 22 crystals, and was the higher in 12, and the order was right in 83% of the pairs whose measurements differ by over 30%."}], "members": [{"member": "tension along [0 0 0 1]", "r2SCAN": 55.1, "PBEsol": 58.0, "RPBE": 51.3}, {"member": "tension along [1 0 -1 0]", "r2SCAN": 30.8, "PBEsol": 34.3, "RPBE": 30.0}, {"member": "tension along [2 -1 -1 0]", "note": "In r²SCAN the path becomes unstable at very roughly 10.6% strain and 41.7 GPa, which is 70% of its highest stress, by a long elastic wave that runs along about (0, -1, 0) in x, y and z and moves the atoms along (0, 0, 1). The tests place it only between 40.3 and 46.5 GPa. Beyond that the crystal would leave this path. It may fail there, or turn into a less symmetric form that carries more, which wasn't followed.", "r2SCAN": 59.7, "PBEsol": 63.0, "RPBE": 56.1}, {"member": "shear on (0 0 0 1) along [1 -1 0 0]", "note": "In r²SCAN the path becomes unstable at about 23.2% strain and 41.1 GPa, which is 97% of its highest stress, by a soft phonon at Γ. Beyond that the crystal would leave this path. It may fail there, or turn into a less symmetric form that carries more, which wasn't followed.", "r2SCAN": 42.3, "PBEsol": 43.9, "RPBE": 39.2}, {"member": "shear on (0 0 0 1) along [2 -1 -1 0]", "note": "In r²SCAN the path becomes unstable at about 23.5% strain and 41.4 GPa, which is 97% of its highest stress, by a soft phonon at Γ. Beyond that the crystal would leave this path. It may fail there, or turn into a less symmetric form that carries more, which wasn't followed.", "r2SCAN": 42.6, "PBEsol": 44.1, "RPBE": 39.5}, {"member": "shear on (1 0 -1 0) along [-1 2 -1 0]", "r2SCAN": 36.0, "PBEsol": 41.2, "RPBE": 35.2}, {"member": "shear on (1 0 -1 0) along [0 0 0 1]", "r2SCAN": 48.1, "PBEsol": 53.0, "RPBE": 46.0}, {"member": "shear on (1 0 -1 1) along [-1 2 -1 0]", "r2SCAN": 46.9, "PBEsol": 47.4, "RPBE": 43.5}, {"member": "shear on (1 1 -2 0) along [0 0 0 1]", "note": "In r²SCAN the path becomes unstable at about 23.9% strain and 46.6 GPa, which is 96% of its highest stress, by a soft phonon at q = (0.5, -0.5, 0). Beyond that the crystal would leave this path. It may fail there, or turn into a less symmetric form that carries more, which wasn't followed.", "r2SCAN": 48.6, "PBEsol": 51.2, "RPBE": 45.6}, {"member": "shear on (1 1 -2 2) along [-1 -1 2 3]", "r2SCAN": 41.4, "PBEsol": 42.6, "RPBE": 38.6}, {"member": "shear on (1 1 -2 2) along [1 1 -2 -3]", "note": "In r²SCAN the path becomes unstable at very roughly 18.0% strain and 30.5 GPa, which is 66% of its highest stress, by a long elastic wave that runs along about (0, -1, 0) in x, y and z and moves the atoms along (0.7, 0, 0.7). The tests place it only between 29.8 and 34.7 GPa. Beyond that the crystal would leave this path. It may fail there, or turn into a less symmetric form that carries more, which wasn't followed.", "r2SCAN": 46.5, "PBEsol": 47.0, "RPBE": 43.4}], "agreement": {"margin": 0.2, "all methods": {"on_each_member's_sign": {"agree": 11, "disagree": 0}, "on_each_pair's_order": {"agree": 52, "disagree": 1, "too_close_to_tell": 2}}, "PBEsol against r2SCAN": {"on_each_member's_sign": {"agree": 11, "disagree": 0}, "on_each_pair's_order": {"agree": 53, "disagree": 1, "too_close_to_tell": 1}, "mean_difference": 2.52, "mean_absolute_difference_as_percent_of_the_mean_size": 5.6, "mean_absolute_difference_in_changes_between_members_as_percent_of_their_mean_size": 20.5}, "RPBE against r2SCAN": {"on_each_member's_sign": {"agree": 11, "disagree": 0}, "on_each_pair's_order": {"agree": 53, "disagree": 1, "too_close_to_tell": 1}, "mean_difference": -2.69, "mean_absolute_difference_as_percent_of_the_mean_size": 5.9, "mean_absolute_difference_in_changes_between_members_as_percent_of_their_mean_size": 11.9}}}, {"quantity": "the strain at the peak, in per cent", "methods_and_checks": [{"for": ["tension along [0 0 0 1]", "tension along [1 0 -1 0]", "tension along [2 -1 -1 0]"], "about": "The ideal strength is the first peak of the true stress against the engineering strain, along a path that keeps the cell's periodicity and the symmetry that the load leaves. It is an upper bound for a crystal with no defects, and real ones usually fail far below it. Each functional followed its own path in VASP 6.6.1 (a patched build). On the cases calculated so far, the main method missed its check against published measurements, most of them taken from abstracts or at second hand: the limit in tension should be at least the strength of the best whiskers, nanowires and sheets, and was 2.4 times that at the median of 31 axes. But it was over 10% below in 5, mostly fcc metals along [1 1 0], whose measurements are themselves doubtful. Over all, the order was right in 84% of the pairs whose measurements differ by over 30%."}, {"for": ["shear on (0 0 0 1) along [1 -1 0 0]", "shear on (0 0 0 1) along [2 -1 -1 0]", "shear on (1 0 -1 0) along [-1 2 -1 0]", "shear on (1 0 -1 0) along [0 0 0 1]", "shear on (1 0 -1 1) along [-1 2 -1 0]", "shear on (1 1 -2 0) along [0 0 0 1]", "shear on (1 1 -2 2) along [-1 -1 2 3]", "shear on (1 1 -2 2) along [1 1 -2 -3]"], "about": "The ideal strength is the first peak of the true stress against the engineering strain, along a path that keeps the cell's periodicity and the symmetry that the load leaves. It is an upper bound for a crystal with no defects, and real ones usually fail far below it. Each functional followed its own path in VASP 6.6.1 (a patched build). On the cases calculated so far, the main method missed its check against published measurements, most of them taken from abstracts or at second hand: a crystal's lowest limit in shear differed from the stress at an indenter's first pop-in by 38% (1.9 GPa) at the median of 22 crystals, and was the higher in 12, and the order was right in 83% of the pairs whose measurements differ by over 30%."}], "members": [{"member": "tension along [0 0 0 1]", "r2SCAN": 30.0, "PBEsol": 32.5, "RPBE": 30.0}, {"member": "tension along [1 0 -1 0]", "r2SCAN": 10.0, "PBEsol": 11.2, "RPBE": 10.9}, {"member": "tension along [2 -1 -1 0]", "note": "In r²SCAN the path becomes unstable at very roughly 10.6% strain and 41.7 GPa, which is 70% of its highest stress, by a long elastic wave that runs along about (0, -1, 0) in x, y and z and moves the atoms along (0, 0, 1). The tests place it only between 40.3 and 46.5 GPa. Beyond that the crystal would leave this path. It may fail there, or turn into a less symmetric form that carries more, which wasn't followed.", "r2SCAN": 25.0, "PBEsol": 27.5, "RPBE": 25.0}, {"member": "shear on (0 0 0 1) along [1 -1 0 0]", "note": "In r²SCAN the path becomes unstable at about 23.2% strain and 41.1 GPa, which is 97% of its highest stress, by a soft phonon at Γ. Beyond that the crystal would leave this path. It may fail there, or turn into a less symmetric form that carries more, which wasn't followed.", "r2SCAN": 28.0, "PBEsol": 28.0, "RPBE": 28.0}, {"member": "shear on (0 0 0 1) along [2 -1 -1 0]", "note": "In r²SCAN the path becomes unstable at about 23.5% strain and 41.4 GPa, which is 97% of its highest stress, by a soft phonon at Γ. Beyond that the crystal would leave this path. It may fail there, or turn into a less symmetric form that carries more, which wasn't followed.", "r2SCAN": 28.0, "PBEsol": 28.0, "RPBE": 28.0}, {"member": "shear on (1 0 -1 0) along [-1 2 -1 0]", "r2SCAN": 17.5, "PBEsol": 20.2, "RPBE": 19.1}, {"member": "shear on (1 0 -1 0) along [0 0 0 1]", "r2SCAN": 27.1, "PBEsol": 29.8, "RPBE": 28.0}, {"member": "shear on (1 0 -1 1) along [-1 2 -1 0]", "r2SCAN": 28.0, "PBEsol": 26.5, "RPBE": 27.4}, {"member": "shear on (1 1 -2 0) along [0 0 0 1]", "note": "In r²SCAN the path becomes unstable at about 23.9% strain and 46.6 GPa, which is 96% of its highest stress, by a soft phonon at q = (0.5, -0.5, 0). Beyond that the crystal would leave this path. It may fail there, or turn into a less symmetric form that carries more, which wasn't followed.", "r2SCAN": 28.0, "PBEsol": 29.7, "RPBE": 28.0}, {"member": "shear on (1 1 -2 2) along [-1 -1 2 3]", "r2SCAN": 31.5, "PBEsol": 35.0, "RPBE": 31.5}, {"member": "shear on (1 1 -2 2) along [1 1 -2 -3]", "note": "In r²SCAN the path becomes unstable at very roughly 18.0% strain and 30.5 GPa, which is 66% of its highest stress, by a long elastic wave that runs along about (0, -1, 0) in x, y and z and moves the atoms along (0.7, 0, 0.7). The tests place it only between 29.8 and 34.7 GPa. Beyond that the crystal would leave this path. It may fail there, or turn into a less symmetric form that carries more, which wasn't followed.", "r2SCAN": 35.0, "PBEsol": 35.0, "RPBE": 35.0}], "agreement": {"margin": 2.0, "all methods": {"on_each_member's_sign": {"agree": 11, "disagree": 0}, "on_each_pair's_order": {"agree": 35, "disagree": 0, "too_close_to_tell": 20}}, "PBEsol against r2SCAN": {"on_each_member's_sign": {"agree": 11, "disagree": 0}, "on_each_pair's_order": {"agree": 36, "disagree": 0, "too_close_to_tell": 19}, "mean_difference": 1.39, "mean_absolute_difference_as_percent_of_the_mean_size": 6.4, "mean_absolute_difference_in_changes_between_members_as_percent_of_their_mean_size": 25.4}, "RPBE against r2SCAN": {"on_each_member's_sign": {"agree": 11, "disagree": 0}, "on_each_pair's_order": {"agree": 39, "disagree": 0, "too_close_to_tell": 16}, "mean_difference": 0.255, "mean_absolute_difference_as_percent_of_the_mean_size": 1.4, "mean_absolute_difference_in_changes_between_members_as_percent_of_their_mean_size": 8.7}}}]}